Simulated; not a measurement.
{"formula": "Ca3Ag7Ge4", "space_group": "Imm2", "property": "orbital make-up of the electronic states", "method": {"name": "r²SCAN, with Löwdin's projections of the states", "program": "our DFT code", "known_error": "In our tests on 61 crystals, our DFT code and VASP agreed within 0.05 eV on a centre and 1 point on a share nine times in ten, but another choice of orbitals often changes a share by 10 to 60% of itself, and typically moves a centre by 0.1 eV, or by 0.3 for an early metal's d and 0.7 for a metal's p."}, "notes": ["Our DFT code projects the states on free atoms' orbitals, made orthogonal by Löwdin's method, and our own script averages over energy, so counts and shares are approximate.", "A shell's centre is the mean energy of the middle 80% of its filled states, over all its element's atoms, and its marks are the means around their 10% and 90% points. Its count includes its share of the bonds, so a formally empty shell has one too.", "Energies are from the Fermi level, and states are counted down to −12 eV, or −17 for Ge 4s and Ge 4p. A shell may have gaps between its marks, so its centre is a mean and needn't be a level. Weight in a distant band can pull a mark far out, and the centre too.", "Densities of states are of both spins, and are converged to about 5%, except beside narrow peaks and in dips. Those at the Fermi level are averaged over about 0.1 eV, so beside a steep edge they take in its tail.", "The rest of the states lies in shells that aren't named, such as most elements' outer s, or in no orbital, as between the atoms. Most metals' empty p shells aren't projected on, so their neighbours' counts and shares take in part of that weight.", "The empty d shell of Ca is projected on for the shares, and not for the counts.", "The d shell of Ca is wide enough to take in part of the neighbours' states, so its weight at the Fermi level can be too high."], "structure": {"cell": {"a": 4.542, "b": 13.145, "c": 9.485}, "sites": [["Ca", "2a", 0, 0, 0], ["Ca", "4d", 0, 0.2981, 0.0142], ["Ag", "2a", 0, 0, 0.5224], ["Ag", "2b", 0, 0.5, 0.1924], ["Ag", "2b", 0, 0.5, 0.8336], ["Ag", "4d", 0, 0.1242, 0.279], ["Ag", "4d", 0, 0.3399, 0.3795], ["Ge", "4d", 0, 0.1437, 0.7338], ["Ge", "4d", 0, 0.3317, 0.6548]], "relaxed_in": "r²SCAN", "starting_structure": "a guess, made by putting other elements into another crystal's structure, and relaxing or resizing it with learned potentials"}, "values": {"filled_shells": {"Ag 4d": {"electrons_per_atom": 9.8, "centre_eV": -5.09, "lower_mark_eV": -6.0, "upper_mark_eV": -3.8}, "Ge 4s": {"electrons_per_atom": 1.6, "centre_eV": -8.56, "lower_mark_eV": -10.4, "upper_mark_eV": -2.9}, "Ge 4p": {"electrons_per_atom": 3.5, "centre_eV": -2.81, "lower_mark_eV": -6.2, "upper_mark_eV": -0.6}}, "states_at_the_fermi_level_per_eV_per_atom": 0.27, "mean_states_per_eV_per_atom_in_ranges_from_the_fermi_level": {"−1.5 to 0 eV": 0.37, "−0.3 to 0 eV": 0.3, "0 to 0.3 eV": 0.22, "0 to 1.5 eV": 0.3}, "shares_at_the_fermi_level_percent": {"Ge 4p": 40, "Ca 3d": 22, "Ag 4d": 9, "Ge 4s": 4, "the rest": 25}, "states_at_the_fermi_level_per_eV_per_atom_of_its_element": {"Ca 3d": 0.28, "Ag 4d": 0.048, "Ge 4s": 0.035, "Ge 4p": 0.38}}, "ground_state": {"method": "r²SCAN", "program": "our DFT code", "energy_above_hull_meV_per_atom": 44, "magnetic_order": "none"}, "notes_on_the_results": {"notes": ["Within 1.5 eV of the Fermi level the density of states, per eV and atom and averaged over about 0.1 eV, is highest (0.48) at −1.25 eV. Within 1.5 eV of the Fermi level it is lowest (0.20) at +0.25 eV."]}, "run_times": {"this_property": ["Our DFT code, r²SCAN single point with density of states, 2 runs (14 atoms, 9×9×9 k-mesh, 16×16×16 k-mesh for the density of states): 3.3 to 3.6 min each on 16 vCPUs (AMD EPYC).", "Of these, the runs added for the analysis of the shells (methods run: r²SCAN) used 53 vCPU-minutes.", "Of these, the runs added for the analysis of the Fermi level (methods run: r²SCAN) used 58 vCPU-minutes.", "A calculation may also rest on runs that weren't added for it."]}}